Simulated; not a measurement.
{"formula": "FrAlTe2", "space_group": "C2/c", "property": "effective masses", "method": {"name": "r²SCAN+rVV10 without spin–orbit coupling or phonons, as the bare bands' conductivity masses, averaged over each edge's carriers at 300 K", "program": "The DFT code and BoltzTraP2 26.3.1", "known_error": "In our tests against HSE06 with spin–orbit coupling, r²SCAN's mean masses were 8% off for the electrons of 12 semiconductors and 13% off for the holes of nine, which were mostly too light."}, "notes": ["A carrier's mass is the harmonic mean over directions.", "The distance to the next band is the least at one k-point, among the states within 0.1 eV of the edge.", "Coordinates of k are in the reciprocal axes of the conventional cell.", "The remaining notes are on the crystal's structure and ground state.", "Nearly all the compounds of Fr from which the hull is built are copies of like elements' compounds, so a missing competing phase is likelier than usual.", "The gap in r²SCAN+rVV10 is typically 20 to 30% too narrow, by our tests."], "values": {"electron_mass_mₑ": 0.59, "electron_masses_by_direction_mₑ": {"at 5° from the normal to the ab plane": 0.37, "at 5° from a": 0.55, "along b": 1.7}, "electron_density_of_states_mass_mₑ": 1.1, "effective_density_of_conduction_states_at_300_K_per_cm3": 2.9e+19, "conduction_bottom_at": "near k = (0.33, 0, 0.36)", "distance_to_the_next_conduction_band_eV": 0.69, "hole_mass_mₑ": 1.2, "hole_masses_by_direction_mₑ": {"along a": 0.86, "normal to the ab plane": 0.9, "along b": 7.1}, "hole_density_of_states_mass_mₑ": 2.0, "effective_density_of_valence_states_at_300_K_per_cm3": 7.2e+19, "valence_top_at": "near k = (0, 0.45, 0)", "distance_to_the_next_valence_band_eV": 0.28}, "structure": {"cell": {"a": 8.14, "b": 13.473, "c": 6.577, "beta": 114.07}, "sites": [["Fr", "4e", 0, 0.1369, 0.25], ["Al", "4e", 0, 0.5023, 0.25], ["Te", "8f", 0.1892, 0.3897, 0.0996]], "relaxed_in": "r²SCAN+rVV10", "starting_structure": "a guess, made by putting other elements into another crystal's structure, with its cell estimated from like compounds, by learned potentials and a fit to DFT's volumes"}, "ground_state": {"method": "r²SCAN+rVV10", "program": "dft", "energy_above_hull_meV_per_atom": 0, "magnetic_order": "none"}, "run_times": {"this_property": ["r²SCAN+rVV10 single point with band energies, 6 runs (8 atoms, 36 k-points): from 15 s (bands at 64 k-points) to 54 s (bands at 320 k-points) on 16 vCPUs (Intel Xeon), summing to 3.0 min.", "r²SCAN+rVV10 single point with band energies (8 atoms, 36 k-points, bands at 1 k-point): 32 s on 4 vCPUs (Intel Xeon).", "BoltzTraP2, band interpolation and Boltzmann transport (8 atoms, 5 bands, 613 irreducible k-points): 21 s on 4 vCPUs (AMD EPYC).", "Together these used 52 vCPU-minutes."]}}